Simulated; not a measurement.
{"formula": "Bi12NbO20", "space_group": "I23", "property": "plasma frequency and Fermi velocity", "method": {"name": "r²SCAN", "program": "The DFT code and BoltzTraP2 26.3.1", "known_error": "In our tests on 28 metals, its plasma frequencies missed the measured ones by 13% in the median and were mostly too high, most of all in the magnets Fe and FeSn, at 1.7 and 2.6 times the measured."}, "notes": ["BoltzTraP2 interpolated the bands from 35 irreducible k-points. The sums over the Fermi surface are at 300 K, without spin–orbit coupling. The plasma frequency is Drude's, unscreened. All electrons are taken to have one mean free path λ, which isn't calculated. Correlations that make electrons heavier are left out."], "caution": "The crystal's structure or ground state is in some doubt; see the notes after the results.", "structure": {"cell": {"a": 10.313}, "sites": [["Bi", "24f", 0.0211, 0.1768, 0.3246], ["Nb", "2a", 0, 0, 0], ["O", "8c", 0.1914, 0.1914, 0.1914], ["O", "8c", 0.396, 0.396, 0.396], ["O", "24f", 0.0096, 0.366, 0.7463]], "relaxed_in": "r²SCAN", "starting_structure": "a guess, made by putting other elements into another crystal's structure, and relaxing or resizing it with learned potentials"}, "values": {"plasma_frequency_eV": 1.54, "rms_fermi_velocity_1e5_m_per_s": 3.06, "resistivity_times_mean_free_path_1e-16_ohm_m2": 66.7}, "ground_state": {"method": "r²SCAN", "program": "dft", "energy_above_hull_meV_per_atom": 31, "magnetic_order": "none"}, "notes_on_the_results": {"notes": ["The remaining notes are on the crystal's structure and ground state.", "The ground state's Fermi level lies about 0.4 eV above a gap of about 2.8 eV, with 1 electron between them for every 33 atoms. A functional without exact exchange, or a high symmetry, can spread out a carrier that the real crystal traps."]}, "run_times": {"this_property": ["r²SCAN single point with band energies, 3 runs (33 atoms, 5×5×5 k-mesh): from 25 s (bands at 18 k-points) to 2.8 min (bands at 320 k-points) on 16 vCPUs (AMD EPYC), summing to 3.8 min.", "BoltzTraP2, band interpolation and Boltzmann transport, 2 runs (33 atoms, 3 bands): 2 s (18 irreducible k-points) and 2 s (35 irreducible k-points) on 4 vCPUs (Intel Xeon).", "Together these used 61 vCPU-minutes."]}}